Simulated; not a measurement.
{"formula": "Ba20Ru11IrO48", "space_group": "Pm", "property": "orbital make-up of the electronic states", "method": {"name": "r²SCAN, with Löwdin's projections of the states", "program": "our DFT code", "known_error": "In our tests on 61 crystals, our DFT code and VASP agreed within 0.05 eV on a centre and 1 point on a share nine times in ten, but another choice of orbitals often changes a share by 10 to 60% of itself, and typically moves a centre by 0.1 eV, or by 0.3 for an early metal's d and 0.7 for a metal's p."}, "notes": ["Our DFT code projects the states on free atoms' orbitals, made orthogonal by Löwdin's method, and our own script averages over energy, so counts and shares are approximate.", "A shell's centre is the mean energy of the middle 80% of its filled states, over all its element's atoms, and its marks are the means around their 10% and 90% points. Its count includes its share of the bonds, so a formally empty shell has one too.", "What a shell has below the lowest energy that is counted, as in the 2s bands of N, O and F, is left out, so its count can be short.", "Energies are from the valence-band top, and states are counted down to −12 eV, or −17 for Ba 5p. A shell may have gaps between its marks, so its centre is a mean and needn't be a level. Weight in a distant band can pull a mark far out, and the centre too.", "The shares of the highest filled and the lowest empty state are means over any states that are degenerate with them. Those within 0.3 eV can differ, since a flatter band nearby can outweigh that state.", "The rest of the states lies in shells that aren't named, such as most elements' outer s, or in no orbital, as between the atoms. Most metals' empty p shells aren't projected on, so their neighbours' counts and shares take in part of that weight.", "The empty d shell of Ba is projected on for the shares, and not for the counts.", "The d shell of Ba is wide enough to take in part of the neighbours' states, so its weight in the filled states can be too high.", "These states are calculated without spin–orbit coupling, which would split Ba 5p and Ir 5d.", "The remaining notes are on the crystal's structure and ground state.", "The magnetic orders were compared without spin–orbit coupling, which is strong on Ru, and can change which is lowest.", "r²SCAN can choose the wrong magnetic order, or give one to a crystal that really has none."], "caution": "The crystal's structure or ground state is in some doubt; see the notes after the results.", "values": {"filled_shells": {"Ba 5p": {"electrons_per_atom": 5.9, "centre_eV": -12.28, "lower_mark_eV": -12.6, "upper_mark_eV": -11.1}, "Ru 4d": {"electrons_per_atom": 5.7, "centre_eV": -4.71, "lower_mark_eV": -6.7, "upper_mark_eV": -0.9}, "Ir 5d": {"electrons_per_atom": 6.7, "centre_eV": -3.98, "lower_mark_eV": -7.0, "upper_mark_eV": -0.5}, "O 2p": {"electrons_per_atom": 5.0, "centre_eV": -3.62, "lower_mark_eV": -6.1, "upper_mark_eV": -1.7}}, "shares_within_0.3_eV_of_the_valence_band_top_percent": {"Ru 4d": 59, "O 2p": 34, "Ba 5d": 4, "the rest": 2}, "shares_within_0.3_eV_of_the_conduction_band_bottom_percent": {"Ru 4d": 56, "O 2p": 31, "Ba 5d": 5, "Ir 5d": 5, "the rest": 3}, "shares_of_the_highest_filled_state_percent": {"Ru 4d": 56, "O 2p": 39, "Ba 5d": 2, "the rest": 2}, "shares_of_the_lowest_empty_state_percent": {"Ir 5d": 41, "Ru 4d": 28, "O 2p": 26, "Ba 5d": 4, "the rest": 2}, "other_spins_edge_below_the_valence_band_top_eV": 0.01, "other_spins_edge_above_the_conduction_band_bottom_eV": 0.06, "top_and_bottom_have_opposite_spins": true}, "structure": {"cell": {"a": 10.917, "b": 5.89, "c": 19.745, "beta": 90.06}, "sites": [["Ba", "1a", 0, 0, 0], ["Ba", "1a", 0.0127, 0, 0.6238], ["Ba", "1a", 0.1524, 0, 0.4306], ["Ba", "1a", 0.1716, 0, 0.8277], ["Ba", "1a", 0.3105, 0, 0.2241], ["Ba", "1a", 0.4992, 0, 0.0086], ["Ba", "1a", 0.5127, 0, 0.3849], ["Ba", "1a", 0.6526, 0, 0.5778], ["Ba", "1a", 0.6704, 0, 0.1805], ["Ba", "1a", 0.8101, 0, 0.7846], ["Ba", "1b", 0.0848, 0.5, 0.2844], ["Ba", "1b", 0.2223, 0.5, 0.6812], ["Ba", "1b", 0.2439, 0.5, 0.0786], ["Ba", "1b", 0.3816, 0.5, 0.8847], ["Ba", "1b", 0.3953, 0.5, 0.5096], ["Ba", "1b", 0.5844, 0.5, 0.724], ["Ba", "1b", 0.7219, 0.5, 0.3277], ["Ba", "1b", 0.7423, 0.5, 0.9307], ["Ba", "1b", 0.8816, 0.5, 0.1236], ["Ba", "1b", 0.8961, 0.5, 0.4994], ["Ru", "1a", 0.3184, 0, 0.5817], ["Ru", "1a", 0.4134, 0, 0.6971], ["Ru", "1a", 0.5035, 0, 0.8242], ["Ru", "1a", 0.8188, 0, 0.4268], ["Ru", "1a", 0.9133, 0, 0.3113], ["Ru", "1a", 1.0033, 0, 0.1843], ["Ru", "1b", 0.0762, 0.5, 0.9272], ["Ru", "1b", 0.3913, 0.5, 0.3249], ["Ru", "1b", 0.5743, 0.5, 0.0818], ["Ru", "1b", 0.8908, 0.5, 0.6845], ["Ru", "1b", 0.9812, 0.5, 0.8117], ["Ir", "1b", 0.4811, 0.5, 0.1962], ["O", "1a", 0.0887, 0, 0.2772], ["O", "1a", 0.2334, 0, 0.6742], ["O", "1a", 0.388, 0, 0.8944], ["O", "1a", 0.4151, 0, 0.5021], ["O", "1a", 0.5888, 0, 0.7313], ["O", "1a", 0.7334, 0, 0.3343], ["O", "1a", 0.8878, 0, 0.1139], ["O", "1a", 0.9158, 0, 0.5064], ["O", "1b", 0.1611, 0.5, 0.8345], ["O", "1b", 0.3073, 0.5, 0.2298], ["O", "1b", 0.4795, 0.5, 1.0018], ["O", "1b", 0.5057, 0.5, 0.3956], ["O", "1b", 0.6609, 0.5, 0.1746], ["O", "1b", 0.8057, 0.5, 0.7775], ["O", "1b", 0.979, 0.5, 0.0065], ["O", "1b", 1.0059, 0.5, 0.6141], ["O", "2c", 0.1005, 0.2336, 0.1494], ["O", "2c", 0.1803, 0.2709, 0.9595], ["O", "2c", 0.2143, 0.2294, 0.5495], ["O", "2c", 0.2927, 0.2667, 0.3587], ["O", "2c", 0.3896, 0.2241, 0.7707], ["O", "2c", 0.4401, 0.234, 0.6248], ["O", "2c", 0.4557, 0.2594, 0.1231], ["O", "2c", 0.5036, 0.2741, 0.2712], ["O", "2c", 0.6008, 0.2332, 0.8592], ["O", "2c", 0.6793, 0.2724, 0.0495], ["O", "2c", 0.7149, 0.2294, 0.4591], ["O", "2c", 0.7934, 0.2666, 0.6497], ["O", "2c", 0.8896, 0.2241, 0.2377], ["O", "2c", 0.9402, 0.2341, 0.3836], ["O", "2c", 0.9547, 0.2659, 0.8839], ["O", "2c", 1.0049, 0.276, 0.738]], "relaxed_in": "r²SCAN", "starting_structure": "a guess, made by putting other elements into another crystal's structure, and relaxing or resizing it with learned potentials"}, "ground_state": {"method": "r²SCAN", "program": "our DFT code", "energy_above_hull_meV_per_atom": 0, "magnetic_order": "ferrimagnetic"}, "notes_on_the_results": {"notes": ["The highest energy at which Ba 5p holds most of the states is −11.84 eV, and the next band begins 4.20 eV above that.", "The remaining notes are on the crystal's structure and ground state.", "The ground state's band edges weren't searched for again with spin–orbit coupling, so its gap with that may be too wide.", "Without a U, the gap in r²SCAN of a compound with moments on an open d shell can be several times too narrow."]}, "run_times": {"this_property": ["Our DFT code, r²SCAN single point with density of states, 2 runs (80 atoms, 45 k-points, 150-point k-mesh for the density of states, spin-polarised): 30 min to 1.8 h each on 16 vCPUs.", "Of these, the runs added for the analysis of the shells (methods run: r²SCAN) used 8.0 vCPU-hours.", "Of these, the runs added for the analysis of the band edges (methods run: r²SCAN) used 29 vCPU-hours.", "A calculation may also rest on runs that weren't added for it."]}}